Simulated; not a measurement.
{"material": "Pbcn MgNb₂O₆(010) on Pnma GdAlO₃(100)", "family": "junctions of semiconductors and insulators", "design": {"substrate": "GdAlO3", "film": "MgNb2O6", "fit": 1}, "method": "One abrupt interface between two stoichiometric slabs in vacuum, at 0 K, with the film strained to the substrate. Indices are on the axes of each space group's standard setting. Each crystal was relaxed beforehand in r²SCAN+rVV10 in VASP. The learned potential PET-MAD ranked its faces and endings, and with D3 chose the arrangement, and but for magnetic metals and some other magnets set the film's thinning and inner displacements and each slab's far face, which DFT holds as they are. r²SCAN+rVV10 in our DFT code (PAW, 480 eV, dipole correction) relaxed up to 6 Å on each side of the interface, and the same atoms of each slab alone, for up to three pairs of endings. The values are those of the pair with the highest work of separation less the cost of its two cuts, which is the potential's less what the bare slabs gain in DFT. Band edges are those of the unstrained bulk crystals in HSE06, plus any spin–orbit shift from r²SCAN in VASP, lined up by the atoms' potentials in each slab's middle, and followed to the interface along any field there.", "check_against_measurements": {"summary": "The valence offsets were compared with published measurements on 103 pairs, whatever face was measured, and the conduction offsets on 40, many of them derived from measured gaps. They were 0.91 and 0.93 eV off (root mean square). Half of the valence offsets were within 0.38 eV, but 19 missed by over 1 eV, and the worst by 3.9 eV. Sorted afterwards, those with a face that is said to be made neutral by a partly filled plane, or with a warning of a field, did no better than predicting no change, and those with a gap of over 6 eV were about 1.2 eV off. The work and the dipole are unchecked. About a fifth of the library was added after this comparison: most of its magnets, ordered alloys and semimetals, every crystal of over 24 atoms, and those with Pr, Nd or a noble gas.", "properties": {"valence offset": {"bar": "missed, with a mean error in a change of 0.92 eV, against a bar of 0.35 and 1.76 for predicting no change", "least_change_taken_as_resolved": "0.95 eV"}, "conduction offset": {"bar": "missed, with a mean error in a change of 0.70 eV, against a bar of 0.35 and 1.42 for predicting no change", "least_change_taken_as_resolved": "0.95 eV"}}}, "known_limit": "Where our DFT code holds a lanthanide's 4f shell in the core, it uses pslibrary's PAW files with an added f projector. That projector was set by agreement with VASP, so a repeat in VASP isn't wholly independent.", "warnings": ["The 4f electrons of Gd are held in the core, as for a trivalent atom, by pslibrary's PAW files with an added f projector that was set by agreement with VASP.", "Only those faces of MgNb₂O₆ that have small cells were tried, so it may have one of lower energy.", "Nothing tests how far the two crystals would react in time, or whether this interface could be grown. Other faces, endings or oxygen contents can give very different values."], "caution": "Some of these results are doubtful; see the notes after them.", "substrate": {"formula": "GdAlO3", "space_group": "Pnma", "lattice_lengths_A": [5.278, 7.403, 5.214], "face": "(100)", "cells_in_the_ending": 1, "outer_planes_before_relaxing": "O₂, GdAl₂O₂ at 1.1 Å, Gd at 1.3 Å, O₂ at 2.3 Å", "on_the_relaxed_bare_face": "each element's outermost atom lies at a depth of 0.0 Å for O, 0.7 Å for Gd and 1.0 Å for Al", "hse06_gap_eV": 6.84, "r2scan_rvv10_gap_without_spin_orbit_coupling_eV": 5.81, "spin_orbit_coupling_included": true, "bare_ionisation_energy_eV": 7.83, "bare_electron_affinity_eV": 0.99}, "film": {"formula": "MgNb2O6", "space_group": "Pbcn", "lattice_lengths_A": [14.157, 5.684, 5.014], "face": "(010)", "cells_in_the_ending": 1, "outer_planes_before_relaxing": "O₆, MgNb₂ at 0.4 Å, MgNb₂ at 1.2 Å, O₆ at 1.6 Å", "on_the_relaxed_bare_face": "each element's outermost atom lies at a depth of 0.0 Å for O, 1.3 Å for Nb and 1.4 Å for Mg", "note": "The lattice lengths are the unstrained crystal's, and the bare levels the strained film's.", "hse06_gap_eV": 5.18, "r2scan_rvv10_gap_without_spin_orbit_coupling_eV": 4.09, "spin_orbit_coupling_included": true, "bare_ionisation_energy_eV": 9.76, "bare_electron_affinity_eV": 4.58}, "fit": "1 cell of MgNb₂O₆(010) on 2 of GdAlO₃(100), with [001] along [001], in 77.2 Å² and 266 atoms; the film is strained by +4.6% and +4.0% in the plane and −3.2% along its normal", "values": {"valence_offset_eV": -1.15, "conduction_offset_eV": -2.8, "work_of_separation_J_per_m2": 1.8, "shortest_distance_across_A": 1.93, "interface_dipole_eV": 0.79, "alignment": "staggered (type II), with the lower conduction edge in MgNb₂O₆ and the higher valence edge in GdAlO₃"}, "standard_errors": {}, "definitions": {"valence_offset_eV": "The film's valence edge less the substrate's.", "conduction_offset_eV": "The film's conduction edge less the substrate's.", "work_of_separation_J_per_m2": "The energy to part the interface into two relaxed slabs, with the film still strained.", "shortest_distance_across_A": "The shortest distance between an atom of the substrate and one of the film.", "interface_dipole_eV": "How far joining raises the film's levels against the substrate's, from where a common vacuum level puts them."}, "search": ["the learned potential PET-MAD, with D3's dispersion, relaxed 32 placings, and has a work of separation of 1.86 J/m² for this one", "GdAlO₃ ends, before relaxing and in one cell of its face, in O₂, GdAl₂O₂ at 1.1 Å, Gd at 1.3 Å, O₂ at 2.3 Å", "MgNb₂O₆ ends, before relaxing and in one cell of its face, in O₆, MgNb₂ at 0.4 Å, MgNb₂ at 1.2 Å, O₆ at 1.6 Å", "the potential has no spin, and was given Y in place of Gd"], "other_endings": [], "bonding": "shortest distance across 1.93 Å (Nb–O, the film's atom first); contacts within 1.17 times their covalent radii and 0.7 Å of both atoms' shortest: Nb–O 2.6 per nm² at 1.93–1.98 Å, O–Al 3.9 per nm² at 1.98–2.01 Å, Mg–O 2.6 per nm² at 2.03–2.07 Å, O–Gd 3.9 per nm² at 2.29–2.42 Å", "structure": {"cell_A": [[5.214, 0.0, 0.0], [0.0, 14.805, 0.0], [0.0, 0.0, 51.2]], "symbols": "O O Gd O Al Al O Gd O O O O Gd O Al Al O Gd O O O O Gd O Al Al O Gd O O O O Gd O Al Al O Gd O O O O Gd O Al Al O Gd O O O O Gd O Al Al O Gd O O O O Gd O Al Al O Gd O O O O Gd O Al Al O Gd O O O O Gd O Al Al O Gd O O O O Gd O Al Al O Gd O O O O Gd O Al Al O Gd O O O O Gd O Al Al O Gd O O O O Gd O Al Al O Gd O O O O Gd O Al Al O Gd O O O O O O O O Mg Nb Nb Nb Nb Mg O O O O O O O O O O O O Mg Nb Nb Nb Nb Mg O O O O O O O O O O O O Mg Nb Nb Nb Nb Mg O O O O O O O O O O O O Mg Nb Nb Nb Nb Mg O O O O O O O O O O O O Mg Nb Nb Nb Nb Mg O O O O O O O O O O O O Mg Nb Nb Nb Nb Mg O O O O O O O O O O O O Mg Nb Nb Nb Nb Mg O O O O O O", "substrate_atoms": 140, "positions_from_the_learned_potential_A": [[3.56, 3.58, 6.74], [3.56, 0.12, 6.75], [2.77, 5.55, 7.42], [0.44, 1.85, 7.48], [5.09, 0.09, 7.74], [5.09, 3.61, 7.74], [4.98, 5.55, 7.7], [2.64, 1.85, 7.8], [1.51, 4.0, 8.69], [1.51, 7.11, 8.69], [4.16, 3.39, 9.29], [4.16, 0.31, 9.29], [0.11, 5.55, 10.02], [2.17, 1.85, 10.18], [2.6, 0.01, 10.28], [2.6, 3.69, 10.28], [3.03, 5.55, 10.36], [5.17, 1.85, 10.58], [1.1, 4.01, 11.4], [1.1, 7.09, 11.4], [3.68, 3.39, 11.85], [3.68, 0.32, 11.85], [2.56, 5.55, 12.71], [0.4, 1.85, 12.85], [0.0, 0.0, 12.93], [0.0, 3.7, 12.93], [4.82, 5.55, 13.01], [2.66, 1.85, 13.14], [1.49, 4.0, 14.06], [1.49, 7.1, 14.06], [4.1, 3.4, 14.44], [4.1, 0.3, 14.44], [0.05, 5.55, 15.35], [2.21, 1.85, 15.49], [2.61, 0.0, 15.57], [2.61, 3.7, 15.57], [3.0, 5.55, 15.65], [5.16, 1.85, 15.78], [1.12, 4.0, 16.7], [1.12, 7.1, 16.7], [3.73, 3.4, 17.08], [3.73, 0.3, 17.08], [2.56, 5.55, 17.99], [0.4, 1.85, 18.13], [0.0, 0.0, 18.21], [0.0, 3.7, 18.21], [4.82, 5.55, 18.29], [2.66, 1.85, 18.42], [1.54, 3.99, 19.27], [1.52, 7.11, 19.25], [4.13, 3.36, 19.72], [4.14, 0.3, 19.78], [0.02, 5.52, 20.64], [2.2, 1.84, 20.74], [2.61, 0.0, 20.91], [2.61, 3.68, 20.79], [3.0, 5.55, 20.81], [5.15, 1.85, 21.17], [1.11, 3.96, 21.87], [1.07, 7.14, 21.82], [3.72, 3.42, 22.35], [3.71, 0.35, 22.52], [2.56, 5.59, 23.08], [0.35, 1.93, 23.49], [0.06, 14.75, 23.55], [0.06, 3.86, 23.48], [4.75, 5.6, 23.22], [2.59, 2.05, 23.68], [1.58, 4.2, 24.44], [1.47, 7.06, 24.42], [3.56, 10.99, 6.74], [3.56, 7.52, 6.75], [2.77, 12.96, 7.42], [0.44, 9.25, 7.48], [5.09, 7.5, 7.74], [5.09, 11.01, 7.74], [4.98, 12.96, 7.7], [2.64, 9.26, 7.8], [1.51, 11.4, 8.69], [1.51, 14.51, 8.69], [4.16, 10.79, 9.29], [4.16, 7.71, 9.29], [0.11, 12.96, 10.02], [2.17, 9.25, 10.18], [2.6, 7.42, 10.28], [2.6, 11.09, 10.28], [3.03, 12.95, 10.36], [5.17, 9.25, 10.58], [1.1, 11.42, 11.4], [1.1, 14.49, 11.4], [3.68, 10.79, 11.85], [3.68, 7.72, 11.85], [2.56, 12.95, 12.71], [0.4, 9.25, 12.85], [0.0, 7.4, 12.93], [0.0, 11.1, 12.93], [4.82, 12.95, 13.01], [2.66, 9.25, 13.14], [1.49, 11.4, 14.06], [1.49, 14.51, 14.06], [4.1, 10.8, 14.44], [4.1, 7.7, 14.44], [0.05, 12.95, 15.35], [2.21, 9.25, 15.49], [2.61, 7.4, 15.57], [2.61, 11.1, 15.57], [3.0, 12.95, 15.65], [5.16, 9.25, 15.78], [1.12, 11.4, 16.7], [1.12, 14.51, 16.7], [3.73, 10.8, 17.08], [3.73, 7.7, 17.08], [2.56, 12.95, 17.99], [0.4, 9.25, 18.13], [0.0, 7.4, 18.21], [0.0, 11.1, 18.21], [4.82, 12.95, 18.29], [2.66, 9.25, 18.42], [1.55, 11.44, 19.27], [1.54, 14.47, 19.32], [4.12, 10.81, 19.76], [4.1, 7.72, 19.69], [0.06, 13.01, 20.62], [2.19, 9.27, 20.67], [2.59, 7.41, 20.76], [2.59, 11.11, 20.85], [3.04, 12.96, 21.04], [5.16, 9.21, 21.01], [1.02, 11.36, 21.8], [1.07, 14.56, 21.95], [3.58, 10.77, 22.54], [3.63, 7.72, 22.3], [2.66, 12.93, 23.41], [0.31, 9.21, 23.24], [5.18, 7.35, 23.41], [0.02, 11.1, 23.27], [4.88, 12.91, 23.46], [2.47, 9.01, 23.7], [1.45, 11.13, 24.37], [1.76, 14.76, 24.47], [4.43, 7.97, 44.42], [3.53, 3.67, 44.46], [0.28, 12.08, 43.58], [2.44, 14.41, 43.58], [2.05, 9.61, 43.61], [0.69, 2.07, 43.61], [3.97, 13.24, 42.93], [3.54, 8.51, 43.06], [4.4, 3.17, 43.07], [1.18, 10.95, 42.54], [1.54, 0.72, 42.54], [1.35, 5.85, 42.11], [4.77, 9.73, 42.13], [3.17, 1.96, 42.13], [2.95, 6.94, 42.19], [4.96, 4.75, 42.2], [2.87, 11.81, 42.04], [5.06, 14.68, 42.05], [2.44, 14.65, 40.85], [0.28, 11.85, 40.85], [2.26, 4.6, 40.85], [0.43, 7.09, 40.85], [0.51, 2.08, 40.8], [2.2, 9.61, 40.8], [3.96, 5.84, 40.69], [4.03, 0.82, 40.43], [3.9, 10.87, 40.42], [1.37, 3.44, 39.73], [1.33, 8.24, 39.73], [1.35, 13.24, 39.62], [3.14, 2.23, 39.41], [4.78, 9.46, 39.4], [4.84, 14.42, 39.33], [3.09, 12.07, 39.33], [4.97, 4.38, 39.33], [2.95, 7.31, 39.33], [0.37, 7.31, 38.12], [2.34, 4.38, 38.12], [0.52, 12.07, 38.08], [2.19, 14.43, 38.08], [2.2, 9.45, 38.02], [0.51, 2.24, 38.02], [3.96, 13.25, 37.81], [3.94, 8.23, 37.7], [3.98, 3.47, 37.7], [1.34, 10.87, 36.98], [1.37, 0.82, 36.98], [1.36, 5.85, 36.87], [4.81, 9.65, 36.67], [3.12, 2.05, 36.66], [3.13, 7.02, 36.61], [4.8, 4.67, 36.61], [2.98, 11.78, 36.57], [4.95, 14.72, 36.57], [2.34, 14.72, 35.36], [0.37, 11.78, 35.37], [2.19, 4.67, 35.33], [0.52, 7.02, 35.32], [0.51, 2.05, 35.27], [2.2, 9.65, 35.27], [3.96, 5.84, 35.06], [3.98, 0.82, 34.95], [3.94, 10.87, 34.95], [1.37, 3.47, 34.23], [1.34, 8.23, 34.23], [1.35, 13.25, 34.12], [3.12, 2.24, 33.91], [4.8, 9.45, 33.91], [4.8, 14.43, 33.86], [3.13, 12.07, 33.86], [4.94, 4.38, 33.82], [2.98, 7.31, 33.82], [0.37, 7.31, 32.61], [2.34, 4.38, 32.61], [0.52, 12.07, 32.58], [2.19, 14.43, 32.57], [2.2, 9.45, 32.51], [0.51, 2.24, 32.52], [3.96, 13.25, 32.31], [3.94, 8.23, 32.2], [3.98, 3.47, 32.2], [1.34, 10.87, 31.48], [1.37, 0.82, 31.48], [1.36, 5.85, 31.37], [4.81, 9.65, 31.16], [3.12, 2.05, 31.16], [3.13, 7.02, 31.1], [4.8, 4.67, 31.1], [2.98, 11.78, 31.07], [4.95, 14.72, 31.06], [2.37, 14.7, 29.91], [0.35, 11.79, 29.88], [2.14, 4.68, 29.82], [0.6, 6.98, 29.8], [0.46, 2.09, 29.78], [2.26, 9.6, 29.71], [3.97, 5.86, 29.51], [3.96, 0.87, 29.49], [3.96, 10.79, 29.45], [1.26, 3.53, 28.73], [1.49, 8.09, 28.69], [1.34, 13.25, 28.77], [3.01, 2.26, 28.49], [4.93, 9.42, 28.49], [4.86, 14.56, 28.33], [3.02, 11.88, 28.26], [4.87, 4.46, 28.16], [3.11, 7.27, 28.19], [0.54, 7.29, 27.1], [2.26, 4.39, 27.15], [0.51, 12.29, 27.14], [2.18, 14.38, 27.3], [2.49, 9.45, 26.78], [0.3, 2.23, 27.07], [4.0, 13.42, 26.87], [4.29, 8.5, 26.62], [3.79, 3.25, 26.74], [1.71, 11.2, 26.3], [1.15, 0.62, 26.25], [1.25, 5.67, 25.87], [5.18, 9.92, 25.96], [2.68, 1.91, 25.89], [4.01, 7.69, 24.96], [4.28, 3.86, 25.1], [3.09, 12.26, 25.63], [4.74, 14.76, 25.47]], "relaxed_positions_A": [[3.56, 3.58, 6.74], [3.56, 0.12, 6.75], [2.77, 5.55, 7.42], [0.44, 1.85, 7.48], [5.09, 0.09, 7.74], [5.09, 3.61, 7.74], [4.98, 5.55, 7.7], [2.64, 1.85, 7.8], [1.51, 4.0, 8.69], [1.51, 7.11, 8.69], [4.16, 3.39, 9.29], [4.16, 0.31, 9.29], [0.11, 5.55, 10.02], [2.17, 1.85, 10.18], [2.6, 0.01, 10.28], [2.6, 3.69, 10.28], [3.03, 5.55, 10.36], [5.17, 1.85, 10.58], [1.1, 4.01, 11.4], [1.1, 7.09, 11.4], [3.68, 3.39, 11.85], [3.68, 0.32, 11.85], [2.56, 5.55, 12.71], [0.4, 1.85, 12.85], [0.0, 0.0, 12.93], [0.0, 3.7, 12.93], [4.82, 5.55, 13.01], [2.66, 1.85, 13.14], [1.49, 4.0, 14.06], [1.49, 7.1, 14.06], [4.1, 3.4, 14.44], [4.1, 0.3, 14.44], [0.05, 5.55, 15.35], [2.21, 1.85, 15.49], [2.61, 0.0, 15.57], [2.61, 3.7, 15.57], [3.0, 5.55, 15.65], [5.16, 1.85, 15.78], [1.12, 4.0, 16.7], [1.12, 7.1, 16.7], [3.73, 3.4, 17.08], [3.73, 0.3, 17.08], [2.56, 5.55, 17.99], [0.4, 1.85, 18.13], [0.0, 0.0, 18.21], [0.0, 3.7, 18.21], [4.82, 5.55, 18.29], [2.66, 1.85, 18.42], [1.5, 3.97, 19.31], [1.48, 7.13, 19.31], [4.11, 3.37, 19.73], [4.11, 0.29, 19.77], [0.04, 5.53, 20.68], [2.25, 1.83, 20.83], [2.62, -0.01, 20.91], [2.62, 3.69, 20.8], [2.97, 5.54, 20.82], [5.16, 1.84, 21.16], [1.15, 3.9, 21.93], [1.14, 7.18, 21.9], [3.77, 3.45, 22.37], [3.73, 0.29, 22.52], [2.6, 5.58, 23.15], [0.25, 1.92, 23.6], [0.05, 14.73, 23.59], [0.08, 3.85, 23.53], [4.83, 5.59, 23.2], [2.54, 2.02, 23.58], [1.62, 4.14, 24.48], [1.44, 7.05, 24.51], [3.56, 10.99, 6.74], [3.56, 7.52, 6.75], [2.77, 12.96, 7.42], [0.44, 9.25, 7.48], [5.09, 7.5, 7.74], [5.09, 11.01, 7.74], [4.98, 12.96, 7.7], [2.64, 9.26, 7.8], [1.51, 11.4, 8.69], [1.51, 14.51, 8.69], [4.16, 10.79, 9.29], [4.16, 7.71, 9.29], [0.11, 12.96, 10.02], [2.17, 9.25, 10.18], [2.6, 7.42, 10.28], [2.6, 11.09, 10.28], [3.03, 12.95, 10.36], [5.17, 9.25, 10.58], [1.1, 11.42, 11.4], [1.1, 14.49, 11.4], [3.68, 10.79, 11.85], [3.68, 7.72, 11.85], [2.56, 12.95, 12.71], [0.4, 9.25, 12.85], [0.0, 7.4, 12.93], [0.0, 11.1, 12.93], [4.82, 12.95, 13.01], [2.66, 9.25, 13.14], [1.49, 11.4, 14.06], [1.49, 14.51, 14.06], [4.1, 10.8, 14.44], [4.1, 7.7, 14.44], [0.05, 12.95, 15.35], [2.21, 9.25, 15.49], [2.61, 7.4, 15.57], [2.61, 11.1, 15.57], [3.0, 12.95, 15.65], [5.16, 9.25, 15.78], [1.12, 11.4, 16.7], [1.12, 14.51, 16.7], [3.73, 10.8, 17.08], [3.73, 7.7, 17.08], [2.56, 12.95, 17.99], [0.4, 9.25, 18.13], [0.0, 7.4, 18.21], [0.0, 11.1, 18.21], [4.82, 12.95, 18.29], [2.66, 9.25, 18.42], [1.51, 11.41, 19.31], [1.51, 14.51, 19.35], [4.11, 10.83, 19.75], [4.09, 7.7, 19.68], [0.06, 13.0, 20.63], [2.24, 9.27, 20.75], [2.61, 7.4, 20.78], [2.6, 11.12, 20.86], [3.0, 12.95, 21.01], [5.17, 9.21, 21.0], [1.06, 11.36, 21.86], [1.1, 14.58, 22.01], [3.61, 10.8, 22.53], [3.7, 7.68, 22.29], [2.63, 12.92, 23.41], [0.26, 9.21, 23.29], [5.19, 7.35, 23.45], [0.03, 11.1, 23.3], [4.91, 12.9, 23.51], [2.47, 9.0, 23.63], [1.45, 11.08, 24.42], [1.76, 14.77, 24.51], [4.39, 7.97, 44.48], [3.5, 3.67, 44.51], [0.25, 12.08, 43.64], [2.41, 14.4, 43.64], [2.01, 9.61, 43.67], [0.66, 2.07, 43.66], [3.94, 13.24, 42.99], [3.51, 8.51, 43.12], [4.36, 3.17, 43.13], [1.15, 10.95, 42.6], [1.51, 0.72, 42.6], [1.31, 5.85, 42.16], [4.73, 9.73, 42.19], [3.14, 1.96, 42.19], [2.92, 6.94, 42.24], [4.92, 4.75, 42.26], [2.84, 11.81, 42.1], [5.03, 14.68, 42.1], [2.4, 14.65, 40.91], [0.24, 11.85, 40.91], [2.23, 4.6, 40.91], [0.4, 7.09, 40.9], [0.48, 2.08, 40.86], [2.17, 9.61, 40.86], [3.92, 5.84, 40.75], [4.0, 0.82, 40.48], [3.86, 10.87, 40.48], [1.34, 3.44, 39.79], [1.3, 8.24, 39.79], [1.32, 13.24, 39.68], [3.11, 2.23, 39.46], [4.75, 9.46, 39.46], [4.81, 14.42, 39.39], [3.05, 12.07, 39.38], [4.94, 4.38, 39.39], [2.91, 7.31, 39.39], [0.34, 7.31, 38.17], [2.3, 4.38, 38.17], [0.49, 12.07, 38.14], [2.16, 14.43, 38.13], [2.16, 9.45, 38.07], [0.48, 2.24, 38.08], [3.93, 13.25, 37.87], [3.91, 8.23, 37.76], [3.95, 3.46, 37.76], [1.3, 10.87, 37.04], [1.34, 0.82, 37.04], [1.32, 5.85, 36.93], [4.77, 9.64, 36.72], [3.09, 2.05, 36.72], [3.09, 7.02, 36.66], [4.77, 4.67, 36.67], [2.95, 11.78, 36.63], [4.91, 14.71, 36.63], [2.3, 14.71, 35.42], [0.34, 11.78, 35.42], [2.16, 4.66, 35.38], [0.48, 7.02, 35.38], [0.48, 2.05, 35.33], [2.16, 9.65, 35.32], [3.93, 5.84, 35.12], [3.95, 0.82, 35.01], [3.91, 10.87, 35.01], [1.34, 3.46, 34.29], [1.3, 8.22, 34.29], [1.32, 13.25, 34.18], [3.08, 2.24, 33.97], [4.77, 9.45, 33.97], [4.76, 14.43, 33.91], [3.09, 12.07, 33.91], [4.91, 4.38, 33.88], [2.94, 7.31, 33.87], [0.34, 7.31, 32.67], [2.3, 4.38, 32.67], [0.49, 12.07, 32.63], [2.16, 14.43, 32.63], [2.16, 9.45, 32.57], [0.48, 2.24, 32.57], [3.93, 13.25, 32.37], [3.91, 8.23, 32.25], [3.95, 3.46, 32.25], [1.3, 10.87, 31.54], [1.34, 0.82, 31.54], [1.32, 5.85, 31.43], [4.77, 9.64, 31.22], [3.09, 2.05, 31.22], [3.09, 7.02, 31.16], [4.77, 4.67, 31.16], [2.95, 11.78, 31.12], [4.91, 14.71, 31.12], [2.32, 14.72, 29.97], [0.32, 11.77, 29.94], [2.11, 4.66, 29.88], [0.57, 6.99, 29.86], [0.42, 2.08, 29.83], [2.24, 9.61, 29.78], [3.94, 5.87, 29.56], [3.93, 0.89, 29.53], [3.93, 10.78, 29.5], [1.23, 3.53, 28.77], [1.45, 8.1, 28.72], [1.31, 13.25, 28.81], [2.98, 2.26, 28.53], [4.9, 9.42, 28.53], [4.81, 14.55, 28.4], [3.01, 11.9, 28.33], [4.83, 4.44, 28.26], [3.07, 7.27, 28.25], [0.48, 7.29, 27.15], [2.19, 4.38, 27.2], [0.49, 12.27, 27.19], [2.15, 14.42, 27.34], [2.44, 9.45, 26.88], [0.28, 2.24, 27.09], [3.98, 13.41, 26.92], [4.23, 8.49, 26.65], [3.76, 3.29, 26.76], [1.67, 11.18, 26.33], [1.16, 0.66, 26.25], [1.08, 5.58, 25.86], [5.1, 9.92, 26.0], [2.74, 1.95, 25.86], [3.98, 7.66, 24.98], [4.39, 4.12, 25.27], [3.04, 12.26, 25.69], [4.77, 14.75, 25.54]], "largest_force_eV_per_A": 0.079}, "notes_on_the_results": {"warnings": ["In the slab of MgNb₂O₆, the elements' potentials have shifted from the bulk's by amounts that differ by 0.41 eV, and their mean places its edges.", "The joined cell has rearranged, moving an atom of O in MgNb₂O₆ by 1.3 Å, and another search could end elsewhere.", "Alone, the slab of MgNb₂O₆ has rearranged, moving an atom of O by 1.5 Å. Its bare levels are that slab's, and the work is measured against it."]}, "run_times": ["structure search with the learned potential PET-MAD and D3 (266 atoms): 806 s on 16 vCPUs (AMD EPYC).", "r²SCAN+rVV10 potentials and edges of a bulk crystal in our DFT code (20 atoms): 5 s on 16 vCPUs (AMD EPYC).", "HSE06 band edges of a bulk crystal in our DFT code (20 atoms): 28 s on 16 vCPUs (AMD EPYC).", "r²SCAN+rVV10 potentials and edges of a bulk crystal in our DFT code (36 atoms): 7 s on 16 vCPUs (AMD EPYC).", "HSE06 band edges of a bulk crystal in our DFT code (36 atoms): 15 s on 60 vCPUs (AMD EPYC).", "r²SCAN+rVV10 relaxation of a slab in our DFT code, 3 runs (140 to 266 atoms): 939 to 4,729 s each on 16 vCPUs (AMD EPYC, Intel Xeon).", "r²SCAN+rVV10 single point of a slab in our DFT code, 2 runs (140 to 266 atoms): 140 to 1,350 s each on 16 vCPUs (AMD EPYC).", "r²SCAN+rVV10 relaxation of a slab in our DFT code (126 atoms): 93 s on 16 vCPUs (AMD EPYC).", "r²SCAN+rVV10 single point of a slab in our DFT code (126 atoms): 52 s on 16 vCPUs (AMD EPYC)."]}